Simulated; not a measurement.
{"material": "amorphous Si₉₁Mg₉ oxide", "family": "silicate, aluminate and oxynitride glasses", "design": {"Al": 0, "Mg": 9, "Sr": 0, "La": 0, "Y": 0, "Sc": 0, "Ta": 0, "Ti": 0, "nitrogen": 0}, "nominal_atomic_percent": {"Si": 31.27, "Mg": 3.09, "O": 65.64}, "method": "One small cell of this glass, which a learned potential quenched from the melt. r²SCAN in the DFT code relaxed the atoms without spin, in a cell whose volume the potential had set, and HSE06 was run on the result. A gap lies between a cell's highest filled and lowest empty levels at Γ, so tail and defect states count. The formation energy is from the elements' crystals and O₂ and N₂ molecules, with no correction. The quench is many orders of magnitude faster than any real melt's, and the glass has no hydrogen or pores, so a deposited film may be denser or lighter. This composition may crystallise or unmix when it is really melted.", "check_against_measurements": "None of these values has been checked against measurements.", "atoms_in_the_cell": {"Mg": 2, "O": 52, "Si": 25}, "shows_crystalline_order": false, "formation_energy_ev_per_atom": -2.858, "r2scan_gap_ev": 4.37, "hse06_gap_ev": 5.333, "relaxation": {"converged": true, "steps": 5, "energy_change_ev": -0.097, "largest_force_left_ev_per_angstrom": 0.04}, "structure_from_the_learned_potential": {"cubic_cell_side_angstrom": 10.536, "positions_angstrom": {"Mg": [[8.513, 0.666, 7.923], [6.396, 9.301, 9.854]], "O": [[7.058, 4.419, 1.792], [0.607, 6.239, 1.113], [4.551, 9.278, 0.933], [7.002, 2.716, 3.74], [4.337, 0.805, 9.819], [3.884, 10.298, 6.937], [9.201, 3.767, 3.469], [3.104, 5.074, 6.34], [0.93, 3.957, 2.071], [5.062, 4.722, 10.375], [2.262, 0.003, 0.769], [7.632, 4.51, 7.879], [4.827, 7.396, 2.79], [1.221, 6.15, 7.831], [5.465, 2.492, 0.959], [2.547, 1.019, 4.967], [9.119, 1.787, 9.307], [8.556, 2.382, 1.358], [2.497, 6.284, 3.071], [3.686, 5.983, 8.669], [0.752, 0.193, 2.888], [6.145, 2.491, 8.842], [3.728, 3.288, 4.6], [4.545, 4.733, 2.354], [5.587, 9.747, 3.307], [7.475, 2.278, 6.519], [6.987, 6.935, 7.251], [3.187, 2.423, 7.054], [1.098, 3.187, 4.452], [9.43, 6.169, 6.475], [3.145, 7.74, 6.904], [2.557, 1.966, 2.514], [6.827, 0.456, 10.427], [2.985, 9.276, 3.209], [5.53, 1.03, 5.261], [9.219, 6.615, 8.785], [0.641, 8.186, 2.825], [3.019, 9.148, 9.242], [0.431, 1.705, 0.72], [10.149, 3.991, 10.39], [5.388, 3.83, 6.665], [6.177, 8.919, 5.78], [9.537, 0.115, 6.431], [7.678, 0.304, 4.578], [0.189, 8.486, 7.439], [1.034, 9.303, 5.139], [5.27, 8.558, 8.278], [1.451, 0.303, 7.253], [3.551, 6.595, 0.717], [2.27, 4.509, 10.374], [7.54, 9.447, 8.154], [0.168, 5.755, 3.785]], "Si": [[4.424, 8.95, 2.566], [2.784, 0.907, 6.572], [6.191, 10.142, 4.729], [6.607, 8.494, 7.275], [0.211, 4.157, 3.512], [2.489, 2.38, 4.083], [8.232, 5.971, 7.61], [3.515, 10.099, 10.453], [0.841, 4.69, 0.624], [3.855, 3.651, 6.18], [3.734, 8.946, 7.803], [3.878, 6.203, 2.274], [0.341, 9.85, 6.524], [5.758, 1.587, 10.164], [5.559, 4.075, 1.251], [9.639, 2.42, 0.105], [0.96, 6.636, 2.673], [7.973, 3.291, 2.551], [10.378, 6.938, 7.62], [3.612, 5.416, 10.149], [7.008, 1.746, 5.018], [1.386, 9.406, 3.584], [2.763, 6.229, 7.386], [1.475, 1.031, 1.707], [6.629, 3.295, 7.541]]}}, "structure_relaxed_by_dft": {"cubic_cell_side_angstrom": 10.536, "positions_angstrom": {"Mg": [[8.56, 0.642, 7.951], [6.467, 9.313, 9.803]], "O": [[7.053, 4.437, 1.805], [0.638, 6.231, 1.105], [4.523, 9.309, 0.949], [7.011, 2.711, 3.731], [4.331, 0.824, 9.825], [3.886, 10.283, 6.936], [9.202, 3.778, 3.465], [3.084, 5.054, 6.368], [0.948, 3.949, 2.078], [5.082, 4.733, 10.374], [2.242, 0.007, 0.771], [7.633, 4.496, 7.882], [4.841, 7.415, 2.79], [1.197, 6.117, 7.858], [5.486, 2.502, 0.955], [2.532, 1.019, 4.976], [9.131, 1.817, 9.291], [8.547, 2.411, 1.339], [2.504, 6.308, 3.073], [3.689, 5.991, 8.691], [0.732, 0.202, 2.897], [6.155, 2.468, 8.834], [3.708, 3.286, 4.615], [4.541, 4.75, 2.341], [5.57, 9.781, 3.3], [7.484, 2.276, 6.503], [6.981, 6.917, 7.228], [3.195, 2.396, 7.057], [1.09, 3.191, 4.462], [9.425, 6.15, 6.476], [3.106, 7.734, 6.939], [2.549, 1.963, 2.52], [6.828, 0.452, 10.441], [2.963, 9.281, 3.216], [5.546, 1.038, 5.256], [9.186, 6.622, 8.771], [0.626, 8.186, 2.814], [3.038, 9.154, 9.253], [0.418, 1.719, 0.728], [10.153, 4.01, 10.394], [5.384, 3.824, 6.663], [6.201, 8.926, 5.759], [9.536, 0.098, 6.448], [7.68, 0.303, 4.545], [0.172, 8.464, 7.423], [1.016, 9.294, 5.134], [5.288, 8.549, 8.257], [1.453, 0.267, 7.26], [3.566, 6.605, 0.723], [2.286, 4.505, 10.39], [7.571, 9.418, 8.14], [0.179, 5.756, 3.767]], "Si": [[4.407, 8.965, 2.572], [2.772, 0.889, 6.578], [6.201, 10.152, 4.714], [6.628, 8.484, 7.248], [0.215, 4.159, 3.506], [2.469, 2.377, 4.087], [8.226, 5.957, 7.592], [3.503, 10.128, 10.464], [0.854, 4.678, 0.633], [3.846, 3.634, 6.195], [3.743, 8.939, 7.814], [3.883, 6.225, 2.278], [0.332, 9.836, 6.523], [5.768, 1.578, 10.169], [5.566, 4.085, 1.255], [9.634, 2.443, 0.092], [0.963, 6.642, 2.66], [7.976, 3.302, 2.547], [10.358, 6.923, 7.621], [3.618, 5.416, 10.167], [7.028, 1.741, 5.008], [1.357, 9.409, 3.577], [2.741, 6.218, 7.418], [1.451, 1.042, 1.715], [6.635, 3.277, 7.531]]}}, "run_times": ["a learned potential's quench at 7 K/ps in LAMMPS, 4 melts to a run, 4 runs (399 to 401 atoms): 4,793 to 4,873 s each on 4 vCPUs (AMD EPYC).", "a learned potential's quench of 6 small cells in LAMMPS (79 atoms): 282 s on 4 vCPUs (AMD EPYC).", "r²SCAN relaxation, 6 runs (79 to 81 atoms): 19 to 45 s each on 16 vCPUs (AMD EPYC, Intel Xeon).", "r²SCAN single point, 6 runs (79 to 81 atoms): 5 to 12 s each on 16 vCPUs (AMD EPYC).", "HSE06 single point, 6 runs (79 to 81 atoms): 13 to 23 s each on 16 vCPUs (AMD EPYC, Intel Xeon)."]}